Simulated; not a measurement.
{"formula": "Ti5Rh6Au", "space_group": "Immm", "property": "Bader charges", "method": {"name": "r²SCAN, with Bader's analysis of the density", "program": "our DFT code", "known_error": "In our tests on over 100 crystals, our DFT code's and VASP's mean charges of an element differed by 0.01 e in the median, and by about 0.3 e at most, in perchlorates, where our DFT code's match a calculation with all the electrons."}, "notes": ["Sites are numbered by element in the order of the structure's list, and are given only where an element's atoms differ by 0.05 e or more.", "A Bader charge is not an oxidation state: in a salt it's usually smaller, and in an alloy it also counts how the atoms share the space.", "Our own script averages the atoms' charges, and gives any maximum of the density on a bond between two like atoms of a non-metal or metalloid to those atoms.", "Electrons between the atoms, as in an electride, count as an atom's unless the density has a maximum there.", "The values leave out spin–orbit coupling."], "values": {"mean_charges_e": {"Ti": 1.51, "Rh": -1.13, "Au": -0.78}, "charges_of_unlike_sites_e": {"Rh1": -1.04, "Rh2": -1.18}, "mean_basin_volumes_Å3": {"Ti": 9.3, "Rh": 18.7, "Au": 19.2}}, "structure": {"cell": {"a": 4.241, "b": 6.745, "c": 12.438}, "sites": [["Ti", "2a", 0, 0, 0], ["Ti", "4i", 0, 0, 0.353], ["Ti", "4j", 0.5, 0, 0.1795], ["Rh", "4h", 0, 0.2839, 0.5], ["Rh", "8l", 0, 0.2239, 0.1725], ["Au", "2d", 0.5, 0, 0.5]], "relaxed_in": "r²SCAN", "starting_structure": "a guess, made by putting other elements into another crystal's structure, and relaxing or resizing it with learned potentials"}, "ground_state": {"method": "r²SCAN", "program": "our DFT code", "energy_above_hull_meV_per_atom": 19, "magnetic_order": "none"}, "run_times": {"this_property": ["Our DFT code, r²SCAN single point with Bader charges (12 atoms, 480 k-points): 29 s on 4 vCPUs (AMD EPYC)."]}}